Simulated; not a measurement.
{"reaction": "SiH(CH3)(NH2)2 + NH3 → SiH(NH2)3 + CH4", "what": "Protolysis in the gas: the NH2 of NH3 takes the place of CH3 on Si, and that leaves with its H.", "about": "One reaction of two uncharged molecules in the gas. The first is a precursor for atomic layer or chemical vapour deposition, a fragment of one or the product of its earlier exchanges, and the other a co-reactant, etchant, by-product or radical that it may meet. Such reactions run where doses overlap, and are only analogues of those on a surface. The reaction was listed by rule, so the same pair may react faster in another way, and its molecules may never have been made. Each is taken as a monomer, though some, such as BH3 and many of Al's, dimerise. Formulas show which atoms are joined, and no multiple bonds.", "method": {"program": "PySCF 2.15.1, in Gaussian basis sets with density fitting. Elements beyond Kr have scalar-relativistic core potentials, and lighter ones no relativity.", "search": "The learned potential OrbMol-v2 searched each molecule's shapes, conformers and spins. It sought the path from random guesses with the bonds half made, and by drawing the free molecules together, and followed each saddle down on both sides. Isomers of one complex are taken to interconvert freely.", "structures": "The lowest few forms of each molecule and the lowest path's saddles were relaxed in ωB97X-D3(BJ), in def2-TZVP with def2-SVP on C and H. So were that path's intermediates, and the reactants' complex and the deepest one where the potential binds them by over 34 kJ/mol, in one whole spin. That functional also gave the harmonic vibrations (by finite differences), the dipoles, the Mayer bond orders and the Hirshfeld charges, whose free atoms are spherical, spin-restricted Hartree–Fock ones.", "energies": "Single points on those structures in def2-TZVPD, with no counterpoise correction. ωB97M-V is the main method, and each molecule has the spin that is lowest in it. Open shells are unrestricted, and so is a singlet saddle, pair's complex or molecule with a partly filled d shell, where ωB97X-D3(BJ) finds that lower. Those states were tested for stability only in that functional, from which the others start. The d⁰ molecules of Cr, Ru and Os were tested too, unless a doubt says otherwise, but are taken as open shells only where all four functionals prefer that by 8 kJ/mol or more, since exact exchange favours it. Other singlet molecules are restricted and untested. r²SCAN has no exact exchange, and usually puts barriers too low. Spin–orbit coupling is left out, but for the levels of free O, OH and halogen atoms, which are from separate first-order PBE0 runs in our DFT code.", "CCSD(T)": "On restricted Hartree–Fock orbitals with a frozen core, in def2-TZVPP, plus MP2's change on going to def2-QZVPP. It isn't extrapolated to a complete basis. Transition metals' outer s and p shells, and the d shells of Ga to Br and In to I, are correlated in these valence bases with no counterpoise correction, which overbinds their saddles and complexes (by up to 26 kJ/mol, or 39%, in a few tests in MP2).", "thermal_terms": "Ideal gases at 1 bar, of rigid rotors with unscaled harmonic vibrations, each in one conformer. The entropy of modes under about 100 cm⁻¹ is damped by Grimme's formula. All the methods share these terms.", "rates": "Transition-state theory from the free reactants over each saddle, with Eckart's tunnelling. That is in series with their meeting, as hard spheres 5 Å across, and with the products' parting, by detailed balance with such a meeting (or for a single product, with its falling apart at kT/h). They're forward rates, in the limit of high pressure, with any complex in a steady state. An error of 10 kJ/mol changes one eightfold at 300 °C. The shared entropies' error can be tenfold too, and isn't in the spread."}, "known_errors": ["Against measurements on small molecules, ωB97M-V missed three of our five marks. Its reaction enthalpies are off by 7 kJ/mol on average (8%) in 27 cases with no transition metal, which passed, and by 20 (24%) in 14 with one, which missed. Its 16 rates of abstraction are off threefold on average, which passed. Its 12 other rates are off twentyfold, and their changes between like cases by 106%, which missed. The worst are its only two of transition metals: Ti(NMe2)4 with NH3 is ten million times too slow, for no known reason, and Fe(CO)4 with H2, which changes spin, 20,000 times too fast. Its 20 activation energies are off by 7 kJ/mol (42%), which missed. In that order CCSD(T), which lacks that Ti case, is off by 6%, 16%, elevenfold, eightfold and 21%. Four more cases have no calculated rate. Nearly all the rates are of silanes and germanes, and none is of Mo, W, Ru, Rh or Ir, nor of an exchange between centres, a silylation, an addition to an oxo or a transfer of O.", "In 47 random cases with a rate, most of them small, a separate search from other random starts gave one over ten times higher in 1 (2%), by 300,000 times, and over ten times lower in 2.", "DFT refines only the potential's lowest saddle for a stage, unless that fails. "], "molecules": {"SiH(CH3)(NH2)2": {"spin": "singlet", "reacting_bonds": ["Si–C 1.87 Å, order 1.10"], "charges_e": ["Si +0.41"], "dipole_D": 0.52, "symmetry_number": 1}, "NH3": {"spin": "singlet", "reacting_bonds": ["H–N 1.01 Å, order 1.00"], "dipole_D": 1.7, "symmetry_number": 3}, "SiH(NH2)3": {"spin": "singlet", "reacting_bonds": ["Si–N 1.72 Å, order 1.16"], "charges_e": ["Si +0.42"], "dipole_D": 1.11, "symmetry_number": 1}, "CH4": {"spin": "singlet", "reacting_bonds": ["H–C 1.10 Å, order 1.00"], "dipole_D": 0.0, "symmetry_number": 12}}, "reaction_enthalpy_at_298_K_kJ_mol": {"ωB97M-V": -70.0, "PW6B95-D3(BJ)": -71.3, "PBE0-D3(BJ)": -65.9, "r²SCAN-D4": -70.9, "CCSD(T)": -70.5, "range": "5.4 kJ/mol, 8% of their mean size", "signs": "agree"}, "of_which_zero_point_kJ_mol": 1.6, "reaction_entropy_at_298_K_J_mol_K": -21.1, "ωB97M-V_reaction_free_energy_at_1_bar_kJ_mol": {"100 °C": -62.2, "200 °C": -60.1, "300 °C": -57.9, "400 °C": -55.8}, "paths": [{"whole_spin": "singlet", "tries": 208, "path": "The lowest found. A lower one may exist.", "stages": [{"saddle_between": "the reactants' complex and the products' complex, by descents on the potential, whose saddle is like this one", "imaginary_mode_cm-1": "1327i", "enthalpy_over_the_free_reactants_at_298_K_kJ_mol": {"ωB97M-V": 162.8, "PW6B95-D3(BJ)": 161.7, "PBE0-D3(BJ)": 152.3, "r²SCAN-D4": 149.2, "CCSD(T)": 169.0, "range": "19.8 kJ/mol, 12% of their mean size", "signs": "agree"}, "of_which_zero_point_kJ_mol": 1.4, "entropy_at_298_K_J_mol_K": -173.0, "parting": ["Si–C 2.36 Å, order 0.51", "H–N 1.20 Å, order 0.54"], "forming": ["Si–N 1.87 Å, order 0.71", "H–C 1.53 Å, order 0.39"], "other_bonds_between_the_two": ["Si–H 1.92 Å, order 0.14"], "charge_on_the_first_reactants_atoms_e": -0.18, "structure_Å": "C 0.00 0.00 0.00; H 0.10 -0.14 1.09; H -0.89 -0.59 -0.30; H 0.89 -0.48 -0.45; Si -0.11 2.33 0.40; H -0.19 3.83 0.55; N 1.53 2.16 0.87; H 1.99 1.28 1.01; H 2.00 2.94 1.29; N -1.61 1.96 1.14; H -1.94 1.03 1.35; H -2.10 2.68 1.64; N -0.26 2.21 -1.46; H 0.51 2.60 -1.98; H -1.16 2.49 -1.84; H -0.16 1.08 -1.07"}]}], "rates": {"°C": [100, 200, 300, 400], "log10_rate_constant_cm3_per_molecule_and_s": {"ωB97M-V": [-37.6, -32.9, -29.7, -27.4], "PW6B95-D3(BJ)": [-37.5, -32.8, -29.6, -27.3], "PBE0-D3(BJ)": [-36.1, -31.7, -28.7, -26.6], "r²SCAN-D4": [-35.7, -31.4, -28.4, -26.3], "CCSD(T)": [-38.5, -33.6, -30.3, -27.9], "range": [2.8, 2.2, 1.9, 1.6]}, "ωB97M-V_log10_chance_per_collision": [-28.4, -23.7, -20.6, -18.3], "ωB97M-V_limited_at_300_°C_by": "a saddle", "ωB97M-V_tunnelling_factor_at_the_highest_saddle": [4.2, 2.2, 1.7, 1.4]}, "run_times": ["search over shapes, conformers and spins, with the learned potential OrbMol-v2, 4 runs (4 to 12 atoms): 9 to 31 s each on 4 vCPUs (AMD EPYC, Intel Xeon).", "ωB97X-D3(BJ) relaxations and vibrations, and single points in four functionals, in PySCF, 2 runs (11 to 12 atoms): 147 to 158 s each on 8 vCPUs (AMD EPYC).", "ωB97X-D3(BJ) relaxations and vibrations, and single points in four functionals, in PySCF, 2 runs (4 to 5 atoms): 15 to 16 s each on 4 vCPUs (AMD EPYC).", "search for a reaction's path, with the learned potential OrbMol-v2, 2 runs (16 atoms): 391 to 444 s each on 16 vCPUs (AMD EPYC).", "ωB97X-D3(BJ) saddle search and vibrations, and single points in four functionals, in PySCF (16 atoms): 1,011 s on 8 vCPUs (AMD EPYC).", "CCSD(T) in a triple-zeta basis, and MP2 in that and a quadruple-zeta one, in PySCF (16 atoms): 675 s on 16 vCPUs (AMD EPYC).", "CCSD(T) in a triple-zeta basis, and MP2 in that and a quadruple-zeta one, in PySCF, 2 runs (11 to 12 atoms): 173 to 273 s each on 8 vCPUs (AMD EPYC).", "CCSD(T) in a triple-zeta basis, and MP2 in that and a quadruple-zeta one, in PySCF, 2 runs (4 to 5 atoms): 7 to 8 s each on 4 vCPUs (AMD EPYC)."]}